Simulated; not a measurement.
{"material": "P-4m2 InGaAs₂(001) [zincblende (100)] on Fm-3m NaBr(100)", "family": "junctions of semiconductors and insulators", "design": {"substrate": "NaBr", "film": "InGaAs2", "fit": 1}, "method": "One abrupt interface between two stoichiometric slabs in vacuum, at 0 K, with the film strained to the substrate. Indices are on the axes of each space group's standard setting. Each crystal was relaxed beforehand in r²SCAN+rVV10 in VASP. The learned potential PET-MAD ranked its faces and endings, and with D3 chose the arrangement, and but for magnetic metals and some other magnets set the film's thinning and inner displacements and each slab's far face, which DFT holds as they are. r²SCAN+rVV10 in our DFT code (PAW, 480 eV, dipole correction) relaxed up to 6 Å on each side of the interface, and the same atoms of each slab alone, for up to three pairs of endings. The values are those of the pair with the highest work of separation less the cost of its two cuts, which is the potential's less what the bare slabs gain in DFT. Band edges are those of the unstrained bulk crystals in HSE06, plus any spin–orbit shift from r²SCAN in VASP, lined up by the atoms' potentials in each slab's middle, and followed to the interface along any field there.", "check_against_measurements": {"summary": "The valence offsets were compared with published measurements on 103 pairs, whatever face was measured, and the conduction offsets on 40, many of them derived from measured gaps. They were 0.91 and 0.93 eV off (root mean square). Half of the valence offsets were within 0.38 eV, but 19 missed by over 1 eV, and the worst by 3.9 eV. Sorted afterwards, those with a face that is said to be made neutral by a partly filled plane, or with a warning of a field, did no better than predicting no change, and those with a gap of over 6 eV were about 1.2 eV off. The work and the dipole are unchecked. About a fifth of the library was added after this comparison: most of its magnets, ordered alloys and semimetals, every crystal of over 24 atoms, and those with Pr, Nd or a noble gas.", "properties": {"valence offset": {"bar": "missed, with a mean error in a change of 0.92 eV, against a bar of 0.35 and 1.76 for predicting no change", "least_change_taken_as_resolved": "0.95 eV"}, "conduction offset": {"bar": "missed, with a mean error in a change of 0.70 eV, against a bar of 0.35 and 1.42 for predicting no change", "least_change_taken_as_resolved": "0.95 eV"}}}, "warnings": ["Under this face, InGaAs₂'s ordered cell has planes with unlike shares of In and Ga, where a random alloy's are alike. So its bare levels and the values belong to this ordering and ending, and needn't be the alloy's.", "InGaAs₂ is a small ordered cell, which stands for a crystal whose mixed atoms are usually disordered. Its gap and band edges may differ from a random one's by a few tenths of an eV.", "Nothing tests how far the two crystals would react in time, or whether this interface could be grown. Other faces, endings or oxygen contents can give very different values."], "caution": "Some of these results are doubtful; see the notes after them.", "substrate": {"formula": "NaBr", "space_group": "Fm-3m", "lattice_lengths_A": [5.89, 5.89, 5.89], "face": "(100)", "cells_in_the_ending": 1, "outer_planes_before_relaxing": "NaBr, NaBr at 2.9 Å", "on_the_relaxed_bare_face": "each element's outermost atom lies at a depth of 0.0 Å for Br and 0.1 Å for Na", "hse06_gap_eV": 5.34, "r2scan_rvv10_gap_without_spin_orbit_coupling_eV": 5.01, "spin_orbit_coupling_included": true, "bare_ionisation_energy_eV": 6.87, "bare_electron_affinity_eV": 1.53}, "film": {"formula": "InGaAs2", "space_group": "P-4m2", "lattice_lengths_A": [4.129, 4.129, 5.929], "face": "(001)", "cells_in_the_ending": 2, "outer_planes_before_relaxing": "In, As₂ at 1.6 Å, Ga₂ at 3.0 Å", "on_the_relaxed_bare_face": "each element's outermost atom lies at a depth of 0.0 Å for In, 0.3 Å for As and 1.7 Å for Ga", "note": "The lattice lengths are the unstrained crystal's, and the bare levels the strained film's.", "hse06_gap_eV": 0.56, "r2scan_rvv10_gap_without_spin_orbit_coupling_eV": 0.33, "spin_orbit_coupling_included": true, "bare_ionisation_energy_eV": 4.57, "bare_electron_affinity_eV": 4.01}, "fit": "2 cells of InGaAs₂(001) on 2 of NaBr(100), with [110] along [001], in 34.7 Å² and 60 atoms; the film is strained by +0.9% and +0.9% in the plane and −0.9% along its normal", "values": {"valence_offset_eV": 3.01, "conduction_offset_eV": -1.76, "work_of_separation_J_per_m2": 0.47, "shortest_distance_across_A": 3.03, "interface_dipole_eV": 0.71, "alignment": "straddling (type I), with the lower conduction edge in InGaAs₂ and the higher valence edge in InGaAs₂"}, "standard_errors": {}, "definitions": {"valence_offset_eV": "The film's valence edge less the substrate's.", "conduction_offset_eV": "The film's conduction edge less the substrate's.", "work_of_separation_J_per_m2": "The energy to part the interface into two relaxed slabs, with the film still strained.", "shortest_distance_across_A": "The shortest distance between an atom of the substrate and one of the film.", "interface_dipole_eV": "How far joining raises the film's levels against the substrate's, from where a common vacuum level puts them."}, "search": ["the learned potential PET-MAD, with D3's dispersion, relaxed 32 placings of 2 pairs of endings, and has a work of separation of 0.54 J/m² for this one", "NaBr ends, before relaxing and in one cell of its face, in NaBr, NaBr at 2.9 Å", "InGaAs₂(001) is made neutral by a partly filled outer plane, and ends, before relaxing and in 2 cells of its face, in In, As₂ at 1.6 Å, Ga₂ at 3.0 Å", "InGaAs₂'s indices are on its ordered cell's axes, and its (001) is the (100) face of its parent zincblende"], "other_endings": ["in the same DFT with InGaAs₂ ending in Ga, As₂ at 1.4 Å, In₂ at 3.0 Å, which ranks 0.03 J/m² behind: valence offset +2.91 eV, conduction offset −1.87 eV, dipole +0.96 eV and work of separation 0.39 J/m², with a bare ionisation energy of 4.92 eV for InGaAs₂ and As–Na nearest across (its joined cell's furthest atom, of Ga, moved 0.97 Å; less sure, for a rearranged bare slab)"], "bonding": "shortest distance across 3.03 Å (As–Na, the film's atom first); contacts within 1.17 times their covalent radii and 0.7 Å of both atoms' shortest: As–Na 5.8 per nm² at 3.03–3.04 Å, In–Na 5.8 per nm² at 3.43 Å", "structure": {"cell_A": [[4.165, 4.165, 0.0], [-4.165, 4.165, 0.0], [0.0, 0.0, 56.0]], "symbols": "Na Br Na Br Na Br Na Br Na Br Na Br Na Br Na Br Na Br Na Br Na Br Na Br Na Br Na Br In As As Ga Ga As As In In As As Ga Ga As As In In As As Ga Ga As As In In As As Ga Ga As As In", "substrate_atoms": 28, "positions_from_the_learned_potential_A": [[0.0, 8.33, 7.39], [-2.08, 6.24, 7.26], [-2.07, 6.25, 10.25], [-0.0, 8.33, 10.29], [0.0, 0.0, 13.22], [2.08, 2.08, 13.22], [2.08, 2.08, 16.17], [0.0, 0.0, 16.17], [0.0, 0.0, 19.11], [2.08, 2.08, 19.11], [-2.02, 6.24, 22.02], [0.01, 0.04, 22.09], [0.01, 0.21, 24.97], [-1.91, 6.24, 25.03], [0.0, 4.16, 7.39], [2.08, 6.24, 7.26], [-2.07, 2.08, 10.25], [-0.0, 4.16, 10.29], [-0.0, 4.16, 13.22], [-2.08, 2.08, 13.22], [2.08, 6.25, 16.17], [-0.0, 4.16, 16.17], [-0.0, 4.16, 19.11], [2.08, 6.25, 19.11], [2.04, 6.24, 22.02], [0.01, 4.11, 22.08], [0.01, 3.94, 24.97], [1.93, 6.24, 25.03], [0.02, 2.06, 48.74], [1.71, 6.24, 48.5], [-1.67, 6.24, 48.5], [-2.07, 4.16, 47.06], [2.1, 4.16, 47.06], [0.02, 4.14, 45.68], [-4.15, 4.16, 45.68], [0.01, 2.07, 44.1], [0.01, 6.23, 44.1], [2.09, 6.23, 42.51], [-2.07, 6.23, 42.51], [-2.07, 4.15, 41.16], [2.09, 4.15, 41.16], [0.01, 4.15, 39.81], [0.01, 8.32, 39.81], [0.01, 2.07, 38.22], [0.01, 6.23, 38.22], [2.09, 6.23, 36.64], [-2.07, 6.23, 36.64], [-2.07, 4.15, 35.29], [2.09, 4.15, 35.29], [0.01, 4.15, 33.94], [0.01, 8.32, 33.94], [0.01, 2.07, 32.35], [0.01, 6.23, 32.35], [2.08, 6.23, 30.78], [-2.06, 6.23, 30.78], [-2.07, 4.15, 29.4], [2.09, 4.15, 29.4], [0.01, 3.78, 28.0], [0.01, 0.36, 28.0], [0.02, 6.24, 27.48]], "relaxed_positions_A": [[0.0, 8.33, 7.39], [-2.08, 6.24, 7.26], [-2.07, 6.25, 10.25], [-0.0, 8.33, 10.29], [0.0, 0.0, 13.22], [2.08, 2.08, 13.22], [2.08, 2.08, 16.17], [0.0, 0.0, 16.17], [0.0, 0.0, 19.11], [2.08, 2.08, 19.11], [-2.02, 6.24, 22.06], [0.01, 0.04, 22.04], [0.01, 0.19, 24.98], [-1.93, 6.24, 24.99], [0.0, 4.16, 7.39], [2.08, 6.24, 7.26], [-2.07, 2.08, 10.25], [-0.0, 4.16, 10.29], [0.0, 4.16, 13.22], [-2.08, 2.08, 13.22], [2.08, 6.25, 16.17], [0.0, 4.16, 16.17], [0.0, 4.16, 19.11], [2.08, 6.25, 19.11], [2.04, 6.24, 22.06], [0.01, 4.11, 22.04], [0.01, 3.95, 24.98], [1.94, 6.24, 24.99], [0.02, 2.06, 48.76], [1.71, 6.24, 48.52], [-1.67, 6.24, 48.53], [-2.07, 4.16, 47.09], [2.1, 4.16, 47.09], [0.01, 4.14, 45.7], [-4.15, 4.16, 45.7], [0.01, 2.07, 44.13], [0.01, 6.24, 44.13], [2.09, 6.24, 42.54], [-2.07, 6.24, 42.54], [-2.07, 4.15, 41.19], [2.09, 4.15, 41.19], [0.01, 4.15, 39.84], [0.01, 8.32, 39.84], [0.01, 2.07, 38.25], [0.01, 6.24, 38.25], [2.09, 6.24, 36.66], [-2.07, 6.24, 36.66], [-2.07, 4.15, 35.31], [2.09, 4.15, 35.31], [0.01, 4.15, 33.96], [0.01, 8.32, 33.96], [0.01, 2.07, 32.37], [0.01, 6.24, 32.37], [2.08, 6.24, 30.79], [-2.06, 6.24, 30.79], [-2.07, 4.15, 29.42], [2.09, 4.15, 29.42], [0.01, 3.78, 28.01], [0.01, 0.36, 28.01], [0.01, 6.24, 27.54]], "largest_force_eV_per_A": 0.071}, "notes_on_the_results": {"known_limit": "Our DFT code often warns that a k-mesh, which is shifted off Γ, lacks the crystal's symmetry. For 107 bulk crystals with that warning, the HSE06 gaps were within 0.1 eV of VASP's. Its effect on the slabs is untested. ", "warnings": ["InGaAs₂'s bare levels, and so the dipole, are those of its partly filled plane, and may be far from a real surface's. So may the line-up, where the crystals hardly bond."]}, "run_times": ["structure search with the learned potential PET-MAD and D3 (60 atoms): 161 s on 16 vCPUs (AMD EPYC).", "r²SCAN+rVV10 potentials and edges of a bulk crystal in our DFT code, 2 runs (2 to 4 atoms): 4 to 6 s each on 16 vCPUs (AMD EPYC).", "HSE06 band edges of a bulk crystal in our DFT code, 2 runs (2 to 4 atoms): 5 to 7 s each on 16 vCPUs (AMD EPYC).", "r²SCAN+rVV10 relaxation of a slab in our DFT code, 5 runs (28 to 60 atoms): 28 to 170 s each on 16 vCPUs (Intel Xeon).", "r²SCAN+rVV10 single point of a slab in our DFT code, 5 runs (28 to 60 atoms): 23 to 100 s each on 16 vCPUs (Intel Xeon)."]}